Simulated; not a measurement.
{"formula": "Cs2KYAs2", "space_group": "Ibam", "property": "orbital make-up of the electronic states", "method": {"name": "r²SCAN+rVV10, with Löwdin's projections of the states", "program": "our DFT code", "known_error": "In our tests on 61 crystals, our DFT code and VASP agreed within 0.05 eV on a centre and 1 point on a share nine times in ten, but another choice of orbitals often changes a share by 10 to 60% of itself, and typically moves a centre by 0.1 eV, or by 0.3 for an early metal's d and 0.7 for a metal's p."}, "notes": ["Our DFT code projects the states on free atoms' orbitals, made orthogonal by Löwdin's method, and our own script averages over energy, so counts and shares are approximate.", "A shell's centre is the mean energy of the middle 80% of its filled states, over all its element's atoms, and its marks are the means around their 10% and 90% points. Its count includes its share of the bonds, so a formally empty shell has one too.", "Energies are from the valence-band top, and states are counted down to −17 eV. A shell may have gaps between its marks, so its centre is a mean and needn't be a level. Weight in a distant band can pull a mark far out, and the centre too.", "The shares of the highest filled and the lowest empty state are means over any states that are degenerate with them. Those within 0.3 eV can differ, since a flatter band nearby can outweigh that state.", "The empty d shell of Cs isn't projected on, so the other atoms' shares take in part of that weight.", "The d shell of Y is wide enough to take in part of the neighbours' states, so its weight in the filled states can be too high.", "These states are calculated without spin–orbit coupling, which would split Cs 5p.", "The remaining notes are on the crystal's structure and ground state.", "The gap in r²SCAN+rVV10 is typically 20 to 30% too narrow, by our tests."], "caution": "Some of these results are doubtful; see the notes after them.", "values": {"filled_shells": {"Cs 5p": {"electrons_per_atom": 5.9, "centre_eV": -9.6, "lower_mark_eV": -10.0, "upper_mark_eV": -9.2}, "K 3p": {"electrons_per_atom": 6.0, "centre_eV": -14.42, "lower_mark_eV": -14.6, "upper_mark_eV": -14.3}, "Y 4d": {"electrons_per_atom": 1.9, "centre_eV": null, "lower_mark_eV": null, "upper_mark_eV": -0.6}, "As 4s": {"electrons_per_atom": 1.7, "centre_eV": -8.92, "lower_mark_eV": -9.9, "upper_mark_eV": -8.7}, "As 4p": {"electrons_per_atom": 4.5, "centre_eV": -0.87, "lower_mark_eV": -1.7, "upper_mark_eV": -0.4}}, "shares_within_0.3_eV_of_the_valence_band_top_percent": {"As 4p": 89, "Y 4d": 4, "the rest": 7}, "shares_within_0.3_eV_of_the_conduction_band_bottom_percent": {"Y 4d": 27, "As 4s": 7, "As 4p": 3, "the rest": 63}, "shares_of_the_highest_filled_state_percent": {"As 4p": 95, "the rest": 5}, "shares_of_the_lowest_empty_state_percent": {"As 4s": 24, "As 4p": 1, "the rest": 75}}, "structure": {"cell": {"a": 7.695, "b": 16.24, "c": 7.34}, "sites": [["Cs", "8j", 0.222, 0.1841, 0], ["K", "4a", 0, 0, 0.25], ["Y", "4b", 0.5, 0, 0.25], ["As", "8j", 0.2002, 0.4064, 0]], "relaxed_in": "r²SCAN+rVV10", "starting_structure": "a guess, made by putting other elements into another crystal's structure, and relaxing or resizing it with learned potentials"}, "ground_state": {"method": "r²SCAN+rVV10", "program": "our DFT code", "energy_above_hull_meV_per_atom": 0, "magnetic_order": "none"}, "notes_on_the_results": {"notes": ["Part of Y 4d lies far down, among the s bands, which pull its lower mark down to −7.9 eV, and can pull its centre too, which comes out at −1.57 eV, so neither is given as a value.", "The highest energy at which Cs 5p holds most of the states is −9.31 eV, and the next band begins 0.05 eV above that. The highest energy at which K 3p holds most of the states is −14.26 eV, and the next band begins 4.15 eV above that.", "The rest of the states lies in shells that aren't named, such as most elements' outer s, or in no orbital, as between the atoms. At the conduction-band bottom it is so large that the named shells are a poor description. Most metals' empty p shells aren't projected on, so their neighbours' counts and shares take in part of that weight."]}, "run_times": {"this_property": ["Our DFT code, r²SCAN+rVV10 single point with density of states (12 atoms, 4×4×4 k-mesh, 9×9×9 k-mesh for the density of states): 45 s on 16 vCPUs (Intel Xeon)."]}}